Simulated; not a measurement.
{"step": "HCHO* → CH2* + O*", "face": "Mo₅Si₃(110)", "method": "r²SCAN+rVV10 single points in two plane-wave PAW programs, our DFT code and VASP 6.6.1 (at 600 eV, mostly on its GW or hard potentials, with real-space projectors and from a rough start in RPBE), on a saddle and the minima on its two sides, as rev-vdW-DF2 made them from a learned potential's path. They share the slab of 54 atoms, the k-mesh and the smearing. Both values are without spin, so that they can be compared. rev-vdW-DF2 found no moment at the saddle, though r²SCAN may have a lower, magnetic state. The minima needn't be the lowest states of the reactants and products, and a star marks what is adsorbed. This tests the programs, and says nothing of the functional's own error.", "bonded": {"before": "C to 1 Si; O to 2 Mo", "top": "C to 1 Si; O to 2 Mo", "after": "C to 2 Mo and 1 Si; H to 1 Mo; O to 2 Mo and 1 Si"}, "top_above_the_minimum_before_it_eV": {"our DFT code": 1.168, "VASP": 1.166, "difference": "0.002 eV, 0.2% of their mean size"}, "top_above_the_minimum_after_it_eV": {"our DFT code": 2.11, "VASP": 2.099, "difference": "0.011 eV, 0.5% of their mean size"}, "run_times": ["r²SCAN+rVV10 single point on a slab in our DFT code, with a search for lower electronic states, 3 runs (58 atoms): 102 to 219 s each on 16 vCPUs (AMD EPYC, Intel Xeon)."]}